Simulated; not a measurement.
{"series": "The 180° wall on (21-30), an IDB* with a kink every 2½ cells, whose step moves those kinks, in AlN with about 50% of its Al replaced, in arrangement 1", "what_changes": "the guests", "about": "These values are gathered from the members' own records, and the series may have further members that aren't given here. A pair of members is compared in the methods that have both. The methods disagree on it if two put it in opposite orders, each by more than any stated margin, and it's otherwise too close to tell if one is within that margin. Signs are counted likewise. A percentage is null where the mean size is within the margin. Agreement between methods doesn't show that they're right.", "quantities": [{"quantity": "the wall's energy, in mJ/m²", "methods_and_checks": ["Plane-wave PAW DFT at 0 K in the DFT code. The structures are r²SCAN+rVV10's, and the other methods are single points on those, scaled to their own lattices. No directly measured wall energy was found to check these against."], "members": [{"member": "Ga", "r²SCAN+rVV10": 348.0, "r²SCAN": 331.0, "PBEsol": 332.0, "LDA": 353.0, "HSE06": 328.0}, {"member": "Sc", "r²SCAN+rVV10": 165.0, "r²SCAN": 161.0, "PBEsol": 155.0, "LDA": 162.0, "HSE06": 157.0}], "agreement": {"margin": 10.0, "all methods": {"on_each_member's_sign": {"agree": 2, "disagree": 0}, "on_each_pair's_order": {"agree": 1, "disagree": 0}}, "r²SCAN against r²SCAN+rVV10": {"on_each_member's_sign": {"agree": 2, "disagree": 0}, "on_each_pair's_order": {"agree": 1, "disagree": 0}, "mean_difference": -10.5, "mean_absolute_difference_as_percent_of_the_mean_size": 4.1, "mean_absolute_difference_in_changes_between_members_as_percent_of_their_mean_size": 7.1}, "PBEsol against r²SCAN+rVV10": {"on_each_member's_sign": {"agree": 2, "disagree": 0}, "on_each_pair's_order": {"agree": 1, "disagree": 0}, "mean_difference": -13.0, "mean_absolute_difference_as_percent_of_the_mean_size": 5.1, "mean_absolute_difference_in_changes_between_members_as_percent_of_their_mean_size": 3.3}, "LDA against r²SCAN+rVV10": {"on_each_member's_sign": {"agree": 2, "disagree": 0}, "on_each_pair's_order": {"agree": 1, "disagree": 0}, "mean_difference": 1.0, "mean_absolute_difference_as_percent_of_the_mean_size": 1.6, "mean_absolute_difference_in_changes_between_members_as_percent_of_their_mean_size": 4.4}, "HSE06 against r²SCAN+rVV10": {"on_each_member's_sign": {"agree": 2, "disagree": 0}, "on_each_pair's_order": {"agree": 1, "disagree": 0}, "mean_difference": -14.0, "mean_absolute_difference_as_percent_of_the_mean_size": 5.5, "mean_absolute_difference_in_changes_between_members_as_percent_of_their_mean_size": 6.6}}}]}